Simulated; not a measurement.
{"series": "Paramagnetic pairs with Zr on a site of Y in bixbyite Y₂O₃, at the charge -2", "what_changes": "its partner (a small v is a vacancy)", "about": "These values are gathered from the members' own records, and the series may have further members that aren't given here. A pair of members is compared in the methods that have both. The methods disagree on it if two put it in opposite orders, each by more than any stated margin, and it's otherwise too close to tell if one is within that margin. Signs are counted likewise. A percentage is null where the mean size is within the margin. Agreement between methods doesn't show that they're right.", "quantities": [{"quantity": "the principal hyperfine coupling of ¹⁷O, for the shell and along the axis where it's largest in HSE06, in MHz", "methods_and_checks": ["These are calculated by DFT in VASP, in HSE06, a dielectric-dependent PBE0, r²SCAN and PBEsol, all at HSE06's static structure, with no spin–orbit coupling. Even in the hybrids, a small isotropic part can be off by tens of per cent or more for that reason, as each record's tests on radicals show. Each cell has one k-point. For the same spin density a coupling goes as 1/S. Against measured couplings, HSE06's median error in size was 7% for nuclei other than transition-metal guests' own, which passed our check, and 39% for those, which missed it: d³ and d⁵ ions were too small, and the d⁷ and d⁸ ions of Co, Ni and Cu too large."], "members": [{"member": "O_i, S = 1/2", "note": "on site 2 of Y's 2 kinds (6 O at a mean 2.28 Å in the crystal); a small coupling of Zr is rough", "HSE06": -24.3, "DD-PBE0": -25.0, "r²SCAN": -27.1, "PBEsol": -20.8}, {"member": "v_O, S = 1/2", "note": "on site 2 of Y's 2 kinds (6 O at a mean 2.28 Å in the crystal); a small coupling of Zr is rough", "HSE06": -23.3, "DD-PBE0": -24.0, "r²SCAN": -25.8, "PBEsol": -18.4}], "agreement": {"margin": 1.0, "all methods": {"on_each_member's_sign": {"agree": 2, "disagree": 0}, "on_each_pair's_order": {"agree": 0, "disagree": 0, "too_close_to_tell": 1}}, "DD-PBE0 against HSE06": {"on_each_member's_sign": {"agree": 2, "disagree": 0}, "on_each_pair's_order": {"agree": 0, "disagree": 0, "too_close_to_tell": 1}, "mean_difference": -0.7, "mean_absolute_difference_as_percent_of_the_mean_size": 2.9, "mean_absolute_difference_in_changes_between_members_as_percent_of_their_mean_size": null}, "r²SCAN against HSE06": {"on_each_member's_sign": {"agree": 2, "disagree": 0}, "on_each_pair's_order": {"agree": 0, "disagree": 0, "too_close_to_tell": 1}, "mean_difference": -2.65, "mean_absolute_difference_as_percent_of_the_mean_size": 11.1, "mean_absolute_difference_in_changes_between_members_as_percent_of_their_mean_size": null}, "PBEsol against HSE06": {"on_each_member's_sign": {"agree": 2, "disagree": 0}, "on_each_pair's_order": {"agree": 0, "disagree": 0, "too_close_to_tell": 1}, "mean_difference": 4.2, "mean_absolute_difference_as_percent_of_the_mean_size": 17.6, "mean_absolute_difference_in_changes_between_members_as_percent_of_their_mean_size": null}}}, {"quantity": "the principal hyperfine coupling of ⁸⁹Y, for the shell and along the axis where it's largest in HSE06, in MHz", "methods_and_checks": ["These are calculated by DFT in VASP, in HSE06, a dielectric-dependent PBE0, r²SCAN and PBEsol, all at HSE06's static structure, with no spin–orbit coupling. Even in the hybrids, a small isotropic part can be off by tens of per cent or more for that reason, as each record's tests on radicals show. Each cell has one k-point. For the same spin density a coupling goes as 1/S. Against measured couplings, HSE06's median error in size was 7% for nuclei other than transition-metal guests' own, which passed our check, and 39% for those, which missed it: d³ and d⁵ ions were too small, and the d⁷ and d⁸ ions of Co, Ni and Cu too large."], "members": [{"member": "O_i, S = 1/2", "note": "on site 2 of Y's 2 kinds (6 O at a mean 2.28 Å in the crystal); a small coupling of Zr is rough", "HSE06": -51.0, "DD-PBE0": -51.1, "r²SCAN": -48.6, "PBEsol": -54.9}, {"member": "v_O, S = 1/2", "note": "on site 2 of Y's 2 kinds (6 O at a mean 2.28 Å in the crystal); a small coupling of Zr is rough", "HSE06": -34.0, "DD-PBE0": -34.4, "r²SCAN": -31.9, "PBEsol": -32.3}], "agreement": {"margin": 1.0, "all methods": {"on_each_member's_sign": {"agree": 2, "disagree": 0}, "on_each_pair's_order": {"agree": 1, "disagree": 0}}, "DD-PBE0 against HSE06": {"on_each_member's_sign": {"agree": 2, "disagree": 0}, "on_each_pair's_order": {"agree": 1, "disagree": 0}, "mean_difference": -0.25, "mean_absolute_difference_as_percent_of_the_mean_size": 0.6, "mean_absolute_difference_in_changes_between_members_as_percent_of_their_mean_size": 1.8}, "r²SCAN against HSE06": {"on_each_member's_sign": {"agree": 2, "disagree": 0}, "on_each_pair's_order": {"agree": 1, "disagree": 0}, "mean_difference": 2.25, "mean_absolute_difference_as_percent_of_the_mean_size": 5.3, "mean_absolute_difference_in_changes_between_members_as_percent_of_their_mean_size": 1.8}, "PBEsol against HSE06": {"on_each_member's_sign": {"agree": 2, "disagree": 0}, "on_each_pair's_order": {"agree": 1, "disagree": 0}, "mean_difference": -1.1, "mean_absolute_difference_as_percent_of_the_mean_size": 6.6, "mean_absolute_difference_in_changes_between_members_as_percent_of_their_mean_size": 32.9}}}]}